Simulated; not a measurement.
{"formula": "HfPt7Si2", "space_group": "I4/mmm", "property": "orbital make-up of the electronic states", "method": {"name": "r²SCAN, with Löwdin's projections of the states", "program": "our DFT code", "known_error": "In our tests on 61 crystals, our DFT code and VASP agreed within 0.05 eV on a centre and 1 point on a share nine times in ten, but another choice of orbitals often changes a share by 10 to 60% of itself, and typically moves a centre by 0.1 eV, or by 0.3 for an early metal's d and 0.7 for a metal's p."}, "notes": ["Our DFT code projects the states on free atoms' orbitals, made orthogonal by Löwdin's method, and our own script averages over energy, so counts and shares are approximate.", "A shell's centre is the mean energy of the middle 80% of its filled states, over all its element's atoms, and its marks are the means around their 10% and 90% points. Its count includes its share of the bonds, so a formally empty shell has one too.", "Energies are from the Fermi level, and states are counted down to −12 eV, or −17 for Hf 5d and Si 3p. A shell may have gaps between its marks, so its centre is a mean and needn't be a level. Weight in a distant band can pull a mark far out, and the centre too.", "Densities of states are of both spins, and are converged to about 5%, except beside narrow peaks and in dips. Those at the Fermi level are averaged over about 0.1 eV, so beside a steep edge they take in its tail.", "The rest of the states lies in shells that aren't named, such as most elements' outer s, or in no orbital, as between the atoms. Most metals' empty p shells aren't projected on, so their neighbours' counts and shares take in part of that weight.", "These states are calculated without spin–orbit coupling, which would split Hf 5d and Pt 5d."], "structure": {"cell": {"a": 3.985, "c": 19.749}, "sites": [["Hf", "2a", 0, 0, 0], ["Pt", "2b", 0, 0, 0.5], ["Pt", "4d", 0, 0.5, 0.25], ["Pt", "8g", 0, 0.5, 0.1032], ["Si", "4e", 0, 0, 0.3242]], "relaxed_in": "r²SCAN", "starting_structure": "a guess, made by putting other elements into another crystal's structure, and relaxing or resizing it with learned potentials"}, "values": {"filled_shells": {"Hf 5d": {"electrons_per_atom": 2.9, "centre_eV": -4.07, "lower_mark_eV": -6.6, "upper_mark_eV": -1.4}, "Pt 5d": {"electrons_per_atom": 9.0, "centre_eV": -4.09, "lower_mark_eV": -6.5, "upper_mark_eV": -1.8}, "Si 3p": {"electrons_per_atom": 2.8, "centre_eV": -5.55, "lower_mark_eV": -7.9, "upper_mark_eV": -1.7}}, "states_at_the_fermi_level_per_eV_per_atom": 0.22, "mean_states_per_eV_per_atom_in_ranges_from_the_fermi_level": {"−1.5 to 0 eV": 0.38, "−0.3 to 0 eV": 0.23, "0 to 0.3 eV": 0.2, "0 to 1.5 eV": 0.36}, "shares_at_the_fermi_level_percent": {"Pt 5d": 48, "Si 3p": 17, "Hf 5d": 8, "the rest": 26}, "states_at_the_fermi_level_per_eV_per_atom_of_its_element": {"Hf 5d": 0.18, "Pt 5d": 0.15, "Si 3p": 0.19}}, "ground_state": {"method": "r²SCAN", "program": "our DFT code", "energy_above_hull_meV_per_atom": 5, "magnetic_order": "none"}, "notes_on_the_results": {"notes": ["Within 1.5 eV of the Fermi level the density of states, per eV and atom and averaged over about 0.1 eV, is highest (0.60) at +1.15 eV. Within 1.5 eV of the Fermi level it is lowest (0.17) at +0.35 eV."]}, "run_times": {"this_property": ["Our DFT code, r²SCAN single point with density of states (10 atoms, 9×9×9 k-mesh, 17×17×17 k-mesh for the density of states): 31 s on 16 vCPUs (AMD EPYC)."]}}